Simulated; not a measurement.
{"subject": "Diffusion of Si in place of Al, with one Al vacancy, along the Σ11 (113)[1-10] symmetric tilt boundary of Al3Sc (L12)", "series": ["Vacancies, alone or with a guest, diffusing along the Σ11 (113)[1-10] symmetric tilt boundary of Al3Sc (L12), in which the moving element changes", "Diffusion of Si in place of Al, with one Al vacancy, along grain boundaries of Al3Sc (L12), in which the boundary changes"], "method": "Plane-wave PAW r²SCAN, at a cutoff of 330 eV, with no spin–orbit coupling, zero-point energy, tunnelling or entropy. The periodic cell has 176 sites and one defect, 10.0 Å from its images. Its size is fixed, as are the atoms at its second boundary, 13.8 Å away. The perfect crystal's cell has 108 sites, and meshes that are about as dense. A learned potential proposed the defect's forms and the hops between them, some of several atoms at once, within about 4.5 Å of the boundary. An optimiser of ours then relaxed on r²SCAN's forces the forms that might be lowest, and the forms and saddles of the lowest routes, aiming at 0.03 eV/Å, on 4 k-points and with a Gaussian smearing of 0.25 eV. Those runs had no spin. It passed by those of the host's hops that the potential, corrected by the case's DFT results, put about 0.3 eV or more under their route's top. Hops in which atoms pass from site to site in a ring round the cell, or that take an antisite about half its width from the rest of the defect, were left out. Each relaxed hop was traced from end to end, in steps that move no atom by more than about 1 Å, so a short one may have no points but its ends and its top. No frequencies were calculated. Each energy is a single point on 18 k-points, with a search for lower electronic states, extrapolated from a smearing of 0.15 eV. There the program solves a few k-points and interpolates to the rest, and the search's trials take a coarser mesh. The other methods are such single points on r²SCAN's deciding structures, on 18 k-points, scaled to their own volume of Al3Sc: PBEsol (300 eV, lengths × 0.9961) and RPBE (300 eV, lengths × 1.0128). Lengths, charges and moments are r²SCAN's. A route is a chain of hops that carries Si on without end, at least partly along the named direction, and its migration barrier is its highest point over that defect's lowest form. A guest and its vacancy or extra atom travel together, within about half the cell's width, so routes on which they part are left out. Of the host's atoms only Al was sent from site to site, so forms and routes with antisites weren't sought, though any that turned up count. They could raise or lower the barrier. Each migration barrier counts from the lowest state in its own cell, so where the boundary binds the mover it can have a higher one than the crystal and still carry more.", "known_errors": "In random cases without a gap, a second search, twice as hard and on another potential, changed the easiest direction's value by 0.03 eV on average (2% of the mean value), and by over 0.1 eV in 4 of 32, and the other direction's by 0.02 eV on average (1% of the mean value), and by over 0.1 eV in 3 of 32. In tests, mostly of metals' grain boundaries, a new search in a cell of about twice the area changed the easiest direction's value by 0.15 eV on average (8% of the mean value), and by over 0.1 eV in 7 of 12, and the other direction's by 0.13 eV on average (6% of the mean value), and by over 0.1 eV in 3 of 11. One ordered boundary or interface at 0 K isn't a real one, which is more disordered and has many routes. ", "lab_check": "Too few measurements could be compared to pass or fail our migration barriers in conducting compounds. The mean error of r²SCAN was 1.56 eV for 3 loosely measured activation energies of guests in films of TiN (205% of their size, with all of ours too high). Such measurements disagree widely, and a film may have open gaps between its grains.", "clean_boundary": {"method": "r²SCAN", "crystal": "L12", "sigma": 11, "disorientation_deg": 50.48, "energy_J_m2": 0.538, "excess_volume_A": 0.29, "work_of_separation_J_m2": 2.57, "roomiest_hole_radius_A": 2.23, "roomiest_hole_radius_in_the_bulk_A": 2.04, "repeat_in_coincidence_cells": 1, "found_by": "A search of 1,468 trials on interatomic potentials, ranked by the learned PET-MAD, varied the grains' slide, the boundary's number of atoms and its repeat, at the crystal's composition. r²SCAN relaxed the lowest candidates, and this is the lowest of those that ended soundly, or the simplest that ties with it."}, "doubts": ["At the boundary a lone Al vacancy's lowest form has antisites in r²SCAN. Those weren't sought systematically beside the guest, so the pair may be only metastable, and its values don't compare with that vacancy's."], "in_the_perfect_crystal": [{"defect": "Si in place of Al, with one Al vacancy", "searched": {"PET-MAD": {"starts": 30, "forms": 9, "paths": 23}, "r²SCAN": {"forms": 5, "paths": 4, "further_tops_looked_at": 4}}, "forms": [{"form": "A", "Si": {"neighbours_A": {"Sc": [2.81, 2.81, 2.84, 2.84], "Al": [2.87, 2.87, 2.9, 2.9, 2.9, 2.91, 2.92]}, "next_atom_beyond_those_A": 4.06, "Voronoi_volume_A3": 18.0, "from_the_nearest_Al_site_A": 0.01, "Bader_charge_e": -1.59}, "emptiest_Al_site_before_it_was_emptied": {"neighbours_A": {"Sc": [2.89, 2.89, 2.89, 2.89], "Al": [2.89, 2.89, 2.89, 2.89, 2.89, 2.89, 2.89, 2.89]}, "next_atom_beyond_those_A": 4.09, "Voronoi_volume_A3": 17.1}, "nearest_atom_to_that_site_now_A": 2.85, "Si_to_that_A": 2.88, "over_the_lowest_form_eV": {"r²SCAN": 0.0}}, {"form": "B", "Si": {"neighbours_A": {"Sc": [2.8, 2.81, 2.83, 2.84], "Al": [2.9, 2.9, 2.9, 2.9, 2.91, 2.91, 2.91, 2.91]}, "next_atom_beyond_those_A": 4.07, "Voronoi_volume_A3": 16.8, "from_the_nearest_Al_site_A": 0.01, "Bader_charge_e": -1.6}, "emptiest_Al_site_before_it_was_emptied": {"neighbours_A": {"Sc": [2.89, 2.89, 2.89, 2.89], "Al": [2.89, 2.89, 2.89, 2.89, 2.89, 2.89, 2.89, 2.89]}, "next_atom_beyond_those_A": 4.09, "Voronoi_volume_A3": 17.1}, "nearest_atom_to_that_site_now_A": 2.85, "Si_to_that_A": 5.79, "over_the_lowest_form_eV": {"r²SCAN": 0.16}}, {"form": "C", "Si": {"neighbours_A": {"Sc": [2.81, 2.83, 2.83, 2.83], "Al": [2.89, 2.9, 2.9, 2.91, 2.91, 2.91, 2.91, 2.92]}, "next_atom_beyond_those_A": 4.08, "Voronoi_volume_A3": 16.9, "from_the_nearest_Al_site_A": 0.0, "Bader_charge_e": -1.6}, "emptiest_Al_site_before_it_was_emptied": {"neighbours_A": {"Sc": [2.89, 2.89, 2.89, 2.89], "Al": [2.89, 2.89, 2.89, 2.89, 2.89, 2.89, 2.89, 2.89]}, "next_atom_beyond_those_A": 4.09, "Voronoi_volume_A3": 17.1}, "nearest_atom_to_that_site_now_A": 2.85, "Si_to_that_A": 5.0, "over_the_lowest_form_eV": {"r²SCAN": 0.16}}], "main_hops": [{"hop": 1, "between_forms": ["A", "A"], "atoms_that_move_A": [["Si", 2.87]], "Si_at_the_top": {"neighbours_A": {"Al": [2.47, 2.47, 2.85, 2.86], "Sc": [2.72, 2.72]}, "next_atom_beyond_those_A": 3.57, "Voronoi_volume_A3": 20.9, "Bader_charge_e": -1.7}, "top_over_its_two_ends_eV": {"r²SCAN": [1.04, 1.04]}, "top_over_the_lowest_form_eV": {"r²SCAN": 1.04}}, {"hop": 2, "between_forms": ["A", "C"], "atoms_that_move_A": [["Al", 2.82]], "Al_at_the_top": {"neighbours_A": {"Al": [2.53, 2.54, 2.91, 2.96], "Sc": [2.78, 2.78]}, "next_atom_beyond_those_A": 3.43, "Voronoi_volume_A3": 21.6, "Bader_charge_e": -0.73}, "top_over_its_two_ends_eV": {"r²SCAN": [1.05, 0.89]}, "top_over_the_lowest_form_eV": {"r²SCAN": 1.05}}, {"hop": 3, "between_forms": ["C", "B"], "atoms_that_move_A": [["Al", 2.81]], "Al_at_the_top": {"neighbours_A": {"Al": [2.54, 2.55, 2.97, 2.98], "Sc": [2.77, 2.81]}, "next_atom_beyond_those_A": 3.39, "Voronoi_volume_A3": 21.7, "Bader_charge_e": -0.7}, "top_over_its_two_ends_eV": {"r²SCAN": [1.01, 1.01]}, "top_over_the_lowest_form_eV": {"r²SCAN": 1.17}}], "lowest_route_in_any_direction": {"hops_in_a_repeat": 8, "repeat_A": 4.09, "highest_hop": 3, "migration_barrier_eV": {"r²SCAN": 1.17, "PBEsol": 1.06, "RPBE": 0.99}}}], "at_the_boundary": [{"defect": "Si in place of Al, with one Al vacancy", "searched": {"PET-MAD": {"starts": 292, "forms": 272, "paths": 455}, "r²SCAN": {"forms": 52, "paths": 25, "further_tops_looked_at": 15}}, "forms": [{"form": "A", "Si": {"height_A": 1.51, "neighbours_A": {"Sc": [2.75, 2.78, 2.8, 2.86], "Al": [2.76, 2.8, 2.82, 2.83, 2.97, 3.09]}, "next_atom_beyond_those_A": 3.92, "Voronoi_volume_A3": 18.2, "from_the_nearest_Al_site_A": 0.16, "Bader_charge_e": -1.71}, "emptiest_Al_site_before_it_was_emptied": {"height_A": 2.55, "neighbours_A": {"Sc": [2.86, 2.88, 2.92, 2.95], "Al": [2.87, 2.88, 2.88, 2.88, 2.91, 2.92, 2.95, 2.98]}, "next_atom_beyond_those_A": 4.08, "Voronoi_volume_A3": 17.4}, "nearest_atom_to_that_site_now_A": 2.66, "Si_to_that_A": 2.84, "over_the_lowest_form_eV": {"r²SCAN": 0.0}}, {"form": "B", "Si": {"height_A": 1.49, "neighbours_A": {"Sc": [2.78, 2.79, 2.79, 2.83], "Al": [2.8, 2.81, 2.83, 2.84, 2.84, 3.02, 3.05]}, "next_atom_beyond_those_A": 3.96, "Voronoi_volume_A3": 17.1, "from_the_nearest_Al_site_A": 0.13, "Bader_charge_e": -1.69}, "emptiest_Al_site_before_it_was_emptied": {"height_A": 1.35, "neighbours_A": {"Al": [2.71, 2.83, 2.87, 2.88, 2.88, 2.9, 2.91, 2.92], "Sc": [2.88, 2.92, 3.01]}, "next_atom_beyond_those_A": 3.95, "Voronoi_volume_A3": 17.7}, "nearest_atom_to_that_site_now_A": 2.57, "Si_to_that_A": 4.98, "over_the_lowest_form_eV": {"r²SCAN": 0.04}}, {"form": "C", "Si": {"height_A": 3.9, "neighbours_A": {"Sc": [2.71, 2.78, 2.81, 2.83], "Al": [2.84, 2.85, 2.88, 2.89, 2.93, 2.95, 2.98]}, "next_atom_beyond_those_A": 4.04, "Voronoi_volume_A3": 17.6, "from_the_nearest_Al_site_A": 0.05, "Bader_charge_e": -1.64}, "emptiest_Al_site_before_it_was_emptied": {"height_A": 2.56, "neighbours_A": {"Al": [2.83, 2.83, 2.92, 2.92, 2.94, 2.94, 2.99, 2.99], "Sc": [2.87, 2.88, 2.89, 2.89]}, "next_atom_beyond_those_A": 4.07, "Voronoi_volume_A3": 17.4}, "nearest_atom_to_that_site_now_A": 2.72, "Si_to_that_A": 2.97, "over_the_lowest_form_eV": {"r²SCAN": 0.04}}, {"form": "D", "Si": {"height_A": 3.89, "neighbours_A": {"Sc": [2.7, 2.78, 2.79, 2.82], "Al": [2.84, 2.87, 2.88, 2.88, 2.92, 3.0, 3.02]}, "next_atom_beyond_those_A": 4.03, "Voronoi_volume_A3": 17.7, "from_the_nearest_Al_site_A": 0.05, "Bader_charge_e": -1.64, "moment_muB": -0.0}, "emptiest_Al_site_before_it_was_emptied": {"height_A": 1.39, "neighbours_A": {"Al": [2.77, 2.88, 2.88, 2.89, 2.89, 2.93, 2.93], "Sc": [2.87, 2.89, 2.89, 2.92]}, "next_atom_beyond_those_A": 4.05, "Voronoi_volume_A3": 17.8}, "nearest_atom_to_that_site_now_A": 2.54, "Si_to_that_A": 2.9, "over_the_lowest_form_eV": {"r²SCAN": 0.13}}, {"form": "E", "Si": {"height_A": 2.68, "neighbours_A": {"Sc": [2.75, 2.76, 2.8, 2.83], "Al": [2.8, 2.82, 2.85, 2.86, 2.98, 3.1, 3.12]}, "next_atom_beyond_those_A": 4.0, "Voronoi_volume_A3": 17.7, "from_the_nearest_Al_site_A": 0.13, "Bader_charge_e": -1.6}, "emptiest_Al_site_before_it_was_emptied": {"height_A": 3.85, "neighbours_A": {"Sc": [2.82, 2.87, 2.88, 2.88], "Al": [2.87, 2.88, 2.89, 2.89, 2.89, 2.89, 2.94, 2.95]}, "next_atom_beyond_those_A": 4.08, "Voronoi_volume_A3": 17.0}, "nearest_atom_to_that_site_now_A": 2.6, "Si_to_that_A": 2.92, "over_the_lowest_form_eV": {"r²SCAN": 0.14}}, {"form": "F", "Si": {"height_A": 2.64, "neighbours_A": {"Sc": [2.78, 2.78, 2.78, 2.78], "Al": [2.87, 2.87, 2.87, 2.87, 2.95, 2.95, 3.08, 3.08]}, "next_atom_beyond_those_A": 4.03, "Voronoi_volume_A3": 16.9, "from_the_nearest_Al_site_A": 0.08, "Bader_charge_e": -1.51}, "emptiest_Al_site_before_it_was_emptied": {"height_A": 2.56, "neighbours_A": {"Al": [2.83, 2.83, 2.92, 2.92, 2.94, 2.94, 2.99, 2.99], "Sc": [2.87, 2.88, 2.89, 2.89]}, "next_atom_beyond_those_A": 4.07, "Voronoi_volume_A3": 17.4}, "nearest_atom_to_that_site_now_A": 2.77, "Si_to_that_A": 5.78, "over_the_lowest_form_eV": {"r²SCAN": 0.15}}, {"form": "G", "Si": {"height_A": 3.76, "neighbours_A": {"Sc": [2.8, 2.81, 2.83, 2.84], "Al": [2.84, 2.86, 2.87, 2.93, 2.94, 2.97, 2.97]}, "next_atom_beyond_those_A": 4.06, "Voronoi_volume_A3": 18.2, "from_the_nearest_Al_site_A": 0.06, "Bader_charge_e": -1.54}, "emptiest_Al_site_before_it_was_emptied": {"height_A": 1.35, "neighbours_A": {"Al": [2.71, 2.83, 2.87, 2.88, 2.88, 2.9, 2.91, 2.92], "Sc": [2.88, 2.92, 3.01]}, "next_atom_beyond_those_A": 3.95, "Voronoi_volume_A3": 17.7}, "nearest_atom_to_that_site_now_A": 2.57, "Si_to_that_A": 2.85, "over_the_lowest_form_eV": {"r²SCAN": 0.16}}, {"form": "H", "Si": {"height_A": 1.39, "neighbours_A": {"Al": [2.67, 2.78, 2.79, 2.87, 2.9, 2.95, 3.01], "Sc": [2.81, 2.82, 2.95]}, "next_atom_beyond_those_A": 3.94, "Voronoi_volume_A3": 18.4, "from_the_nearest_Al_site_A": 0.08, "Bader_charge_e": -1.69}, "emptiest_Al_site_before_it_was_emptied": {"height_A": 3.81, "neighbours_A": {"Al": [2.88, 2.88, 2.88, 2.88, 2.9, 2.9, 2.92, 2.92], "Sc": [2.89, 2.89, 2.89, 2.9]}, "next_atom_beyond_those_A": 4.07, "Voronoi_volume_A3": 17.1}, "nearest_atom_to_that_site_now_A": 2.82, "Si_to_that_A": 2.82, "over_the_lowest_form_eV": {"r²SCAN": 0.2}}, {"form": "I", "Si": {"height_A": 1.39, "neighbours_A": {"Al": [2.67, 2.78, 2.78, 2.87, 2.9, 2.95, 3.01], "Sc": [2.81, 2.83, 2.95]}, "next_atom_beyond_those_A": 3.94, "Voronoi_volume_A3": 18.4, "from_the_nearest_Al_site_A": 0.08, "Bader_charge_e": -1.69}, "emptiest_Al_site_before_it_was_emptied": {"height_A": 3.81, "neighbours_A": {"Al": [2.88, 2.88, 2.88, 2.88, 2.9, 2.9, 2.92, 2.92], "Sc": [2.89, 2.89, 2.89, 2.9]}, "next_atom_beyond_those_A": 4.07, "Voronoi_volume_A3": 17.1}, "nearest_atom_to_that_site_now_A": 2.82, "Si_to_that_A": 2.82, "over_the_lowest_form_eV": {"r²SCAN": 0.21}}, {"form": "J", "Si": {"height_A": 1.4, "neighbours_A": {"Al": [2.67, 2.79, 2.84, 2.84, 2.88, 2.93, 2.98], "Sc": [2.81, 2.82, 2.93]}, "next_atom_beyond_those_A": 3.94, "Voronoi_volume_A3": 18.6, "from_the_nearest_Al_site_A": 0.11, "Bader_charge_e": -1.69}, "emptiest_Al_site_before_it_was_emptied": {"height_A": 1.35, "neighbours_A": {"Al": [2.71, 2.83, 2.87, 2.88, 2.88, 2.9, 2.91, 2.92], "Sc": [2.88, 2.92, 3.01]}, "next_atom_beyond_those_A": 3.95, "Voronoi_volume_A3": 17.7}, "nearest_atom_to_that_site_now_A": 2.56, "Si_to_that_A": 2.96, "over_the_lowest_form_eV": {"r²SCAN": 0.21}}, {"form": "K", "Si": {"height_A": 2.63, "neighbours_A": {"Sc": [2.77, 2.78, 2.82, 2.82], "Al": [2.86, 2.87, 2.88, 2.88, 2.95, 2.96, 3.07, 3.08]}, "next_atom_beyond_those_A": 4.04, "Voronoi_volume_A3": 17.0, "from_the_nearest_Al_site_A": 0.07, "Bader_charge_e": -1.5, "moment_muB": 0.0}, "emptiest_Al_site_before_it_was_emptied": {"height_A": 3.85, "neighbours_A": {"Sc": [2.82, 2.87, 2.88, 2.88], "Al": [2.87, 2.88, 2.89, 2.89, 2.89, 2.89, 2.94, 2.95]}, "next_atom_beyond_those_A": 4.08, "Voronoi_volume_A3": 17.0}, "nearest_atom_to_that_site_now_A": 2.76, "Si_to_that_A": 5.02, "over_the_lowest_form_eV": {"r²SCAN": 0.34}}], "main_hops": [{"hop": 1, "between_forms": ["one that isn't listed", "I"], "atoms_that_move_A": [["Si", 2.79]], "Si_at_the_top": {"height_A": 2.32, "neighbours_A": {"Al": [2.47, 2.49, 2.8, 2.88], "Sc": [2.72, 2.74]}, "next_atom_beyond_those_A": 3.43, "Voronoi_volume_A3": 20.9, "Bader_charge_e": -1.71}, "top_over_the_lowest_form_eV": {"r²SCAN": 0.98}}, {"hop": 2, "between_forms": ["G", "H"], "atoms_that_move_A": [["Si", 2.79]], "Si_at_the_top": {"height_A": 2.34, "neighbours_A": {"Al": [2.46, 2.49, 2.81, 2.87], "Sc": [2.72, 2.73]}, "next_atom_beyond_those_A": 3.46, "Voronoi_volume_A3": 20.9, "Bader_charge_e": -1.71}, "top_over_its_two_ends_eV": {"r²SCAN": [0.85, 0.81]}, "top_over_the_lowest_form_eV": {"r²SCAN": 1.01}}, {"hop": 3, "between_forms": ["H", "one that isn't listed"], "atoms_that_move_A": [["Al", 2.78]], "Al_at_the_top": {"height_A": 2.38, "neighbours_A": {"Si": [2.5], "Al": [2.54, 2.92, 2.93], "Sc": [2.78, 2.8]}, "next_atom_beyond_those_A": 3.35, "Voronoi_volume_A3": 21.5, "Bader_charge_e": 0.01}, "top_over_the_lowest_form_eV": {"r²SCAN": 1.04}}, {"hop": 4, "between_forms": ["I", "J"], "atoms_that_move_A": [["Al", 2.78]], "Al_at_the_top": {"height_A": 2.39, "neighbours_A": {"Si": [2.5], "Al": [2.53, 2.93, 2.93], "Sc": [2.76, 2.8]}, "next_atom_beyond_those_A": 3.36, "Voronoi_volume_A3": 21.4, "Bader_charge_e": 0.0}, "top_over_its_two_ends_eV": {"r²SCAN": [0.86, 0.86]}, "top_over_the_lowest_form_eV": {"r²SCAN": 1.07}}, {"hop": 5, "between_forms": ["C", "E"], "atoms_that_move_A": [["Si", 2.95]], "Si_at_the_top": {"height_A": 3.64, "neighbours_A": {"Al": [2.45, 2.48, 2.79, 2.8], "Sc": [2.66, 2.72]}, "next_atom_beyond_those_A": 3.58, "Voronoi_volume_A3": 20.7, "Bader_charge_e": -1.87}, "top_over_its_two_ends_eV": {"r²SCAN": [1.13, 1.02]}, "top_over_the_lowest_form_eV": {"r²SCAN": 1.17}}, {"hop": 6, "between_forms": ["E", "one that isn't listed"], "atoms_that_move_A": [["Al", 2.94]], "Al_at_the_top": {"height_A": 4.04, "neighbours_A": {"Si": [2.52], "Al": [2.54, 2.77, 2.78], "Sc": [2.74, 2.92]}, "next_atom_beyond_those_A": 3.44, "Voronoi_volume_A3": 21.2, "Bader_charge_e": -0.03}, "top_over_the_lowest_form_eV": {"r²SCAN": 1.24}}, {"hop": 7, "between_forms": ["K", "F"], "atoms_that_move_A": [["Al", 2.92]], "Al_at_the_top": {"height_A": 3.5, "neighbours_A": {"Al": [2.53, 2.56, 2.89, 2.95], "Sc": [2.76, 2.83]}, "next_atom_beyond_those_A": 3.46, "Voronoi_volume_A3": 21.9, "Bader_charge_e": -0.71}, "top_over_its_two_ends_eV": {"r²SCAN": [0.94, 1.13]}, "top_over_the_lowest_form_eV": {"r²SCAN": 1.28}}], "lowest_route_along_[1-10]": {"hops_in_a_repeat": 14, "repeat_A": {"[1-10]": 5.78, "[33-2]": 0.0}, "highest_hop": 4, "migration_barrier_eV": {"r²SCAN": 1.07, "PBEsol": 0.99, "RPBE": 0.93}}, "lowest_route_along_[33-2]": {"hops_in_a_repeat": 26, "repeat_A": {"[1-10]": 2.89, "[33-2]": 9.58}, "highest_hop": 7, "migration_barrier_eV": {"r²SCAN": 1.28, "PBEsol": 1.22, "RPBE": 1.1}}}], "result": {"in the perfect crystal": {"migration_barrier_eV": {"r²SCAN": 1.17, "PBEsol": 1.06, "RPBE": 0.99}}, "along [1-10]": {"migration_barrier_eV": {"r²SCAN": 1.07, "PBEsol": 0.99, "RPBE": 0.93}}, "along [33-2]": {"migration_barrier_eV": {"r²SCAN": 1.28, "PBEsol": 1.22, "RPBE": 1.1}}, "segregation_energy_eV_negative_if_bound": {"r²SCAN": -0.17, "PBEsol": -0.13, "RPBE": -0.12}, "easiest_top_over_the_lowest_state_in_the_perfect_crystal_eV": {"r²SCAN": 0.9, "PBEsol": 0.86, "RPBE": 0.82}, "easiest_direction_less_the_perfect_crystal_eV": {"r²SCAN": -0.1, "PBEsol": -0.07, "RPBE": -0.05}, "agreement": "In r²SCAN and PBEsol the migration barrier is lower along the boundary. In RPBE the difference is within 0.05 eV of zero. They span 0.05 eV, or 50% of the largest.", "with_the_segregation_energy_counted": {"about": "That difference plus the segregation energy is the change in the activation energy of the flux that this defect carries, while it's dilute and in equilibrium with the perfect crystal. A strongly bound one soon fills its sites, and then gains less. Another defect may carry more.", "easiest_direction_less_the_perfect_crystal_eV": {"r²SCAN": -0.27, "PBEsol": -0.19, "RPBE": -0.17}, "agreement": "The methods agree on the sign. In r²SCAN, PBEsol and RPBE that flux has a lower activation energy along the boundary. They span 0.10 eV, or 37% of the largest."}, "log10_rates": {"about": "The common logarithm of (kT/h) exp(−E/kT), per second, with that migration barrier as E. The prefactor is assumed, and entropies and correlation are left out, so it may be off by a few powers of ten. It's for a defect that is already there.", "at_100_C": {"easiest direction": {"r²SCAN": -1.6, "PBEsol": -0.5, "RPBE": 0.3, "spread": 1.9}, "perfect crystal": {"r²SCAN": -2.9, "PBEsol": -1.4, "RPBE": -0.5, "spread": 2.4}}, "at_400_C": {"easiest direction": {"r²SCAN": 5.1, "PBEsol": 5.7, "RPBE": 6.2, "spread": 1.1}, "perfect crystal": {"r²SCAN": 4.4, "PBEsol": 5.2, "RPBE": 5.7, "spread": 1.3}}}}, "structures": {"of": "Si in place of Al, with one Al vacancy, at the boundary, relaxed in r²SCAN", "cell_A": [[11.5587, 0.0, 0.0], [-2.8897, 9.584, 0.0], [0.0, 0.0, 27.6791]], "boundary_at_z_A": 13.84, "symbols": "Sc Sc Sc Sc Sc Sc Al Al Al Al Al Al Al Al Al Al Al Al Al Al Al Al Al Al Sc Sc Sc Sc Sc Sc Sc Sc Sc Sc Sc Sc Sc Sc Sc Sc Sc Sc Sc Sc Sc Sc Sc Sc Sc Sc Sc Sc Sc Sc Sc Sc Sc Sc Sc Sc Sc Sc Al Al Al Al Al Al Al Al Al Al Al Al Al Al Al Al Al Al Al Al Al Al Al Al Al Al Al Al Al Al Al Al Al Al Al Al Al Al Al Al Al Al Al Al Al Al Al Al Al Al Al Al Al Al Al Al Al Al Al Al Al Al Al Al Al Al Al Al Al Al Al Al Al Al Al Al Al Al Al Al Al Al Al Al Al Al Al Al Al Al Al Al Al Al Al Al Al Al Al Al Al Al Al Al Al Al Al Al Al Al Al Al Si", "lowest_form_A": [[7.22, 4.83, 0.0], [4.34, 7.4, 1.47], [4.34, 7.4, 26.21], [13.0, 4.83, 0.0], [10.11, 7.4, 1.47], [10.11, 7.4, 26.21], [8.64, 9.56, 0.0], [4.34, 4.7, 0.0], [5.81, 9.56, 0.0], [2.9, 2.57, 1.35], [5.77, 2.57, 1.35], [7.22, 7.4, 1.39], [7.22, 7.4, 26.29], [5.77, 2.57, 26.32], [2.9, 2.57, 26.32], [14.42, 9.56, 0.0], [10.11, 4.7, 0.0], [11.59, 9.56, 0.0], [8.68, 2.57, 1.35], [11.55, 2.57, 1.35], [13.0, 7.4, 1.39], [13.0, 7.4, 26.29], [11.55, 2.57, 26.32], [8.68, 2.57, 26.32], [4.33, 0.41, 2.62], [1.44, 3.05, 3.83], [4.33, 5.66, 5.05], [7.21, 8.28, 6.31], [1.42, 1.31, 7.52], [4.33, 3.93, 8.78], [7.22, 6.55, 10.01], [4.32, 9.18, 11.22], [4.12, 2.3, 12.37], [1.47, 4.68, 13.79], [4.38, 2.19, 15.3], [4.34, 9.18, 16.45], [7.24, 6.54, 17.67], [4.34, 3.92, 18.88], [1.46, 1.31, 20.14], [7.23, 8.28, 21.37], [4.34, 5.66, 22.64], [1.45, 3.05, 23.84], [4.34, 0.41, 25.06], [10.11, 0.41, 2.62], [7.22, 3.05, 3.84], [10.11, 5.66, 5.04], [13.0, 8.27, 6.32], [7.2, 1.32, 7.55], [10.1, 3.93, 8.8], [13.0, 6.55, 10.0], [10.1, 9.22, 11.25], [10.15, 2.19, 12.37], [7.24, 4.78, 13.84], [10.13, 2.18, 15.32], [10.13, 9.17, 16.43], [13.02, 6.53, 17.67], [10.13, 3.92, 18.87], [7.23, 1.31, 20.14], [13.01, 8.28, 21.37], [10.12, 5.66, 22.64], [7.23, 3.05, 23.84], [10.12, 0.41, 25.06], [5.78, 5.19, 2.56], [2.88, 5.19, 2.56], [1.44, 0.46, 2.56], [4.33, 3.05, 3.81], [5.78, 7.84, 3.86], [2.88, 7.84, 3.86], [7.22, 5.67, 5.05], [5.78, 0.88, 5.07], [2.88, 0.88, 5.07], [2.88, 3.49, 6.3], [5.77, 3.49, 6.3], [4.33, 8.28, 6.32], [4.32, 1.32, 7.53], [5.77, 6.1, 7.54], [2.89, 6.09, 7.56], [2.87, 8.72, 8.78], [5.76, 8.71, 8.78], [1.44, 3.92, 8.8], [5.72, 1.78, 10.03], [2.84, 1.77, 9.96], [4.32, 6.51, 10.07], [7.21, 9.13, 11.27], [5.78, 4.41, 11.28], [2.89, 7.01, 12.49], [5.79, 7.04, 12.5], [0.04, 0.03, 13.84], [4.34, 4.93, 13.88], [2.88, 0.0, 13.84], [5.78, 7.02, 15.2], [2.91, 7.0, 15.2], [1.48, 2.15, 15.14], [2.89, 4.39, 16.38], [5.79, 4.41, 16.39], [7.24, 9.12, 16.4], [4.34, 6.54, 17.65], [2.9, 1.74, 17.67], [5.79, 1.75, 17.69], [1.46, 3.92, 18.88], [2.9, 8.71, 18.9], [5.79, 8.71, 18.91], [5.79, 6.09, 20.14], [2.9, 6.09, 20.14], [4.34, 1.31, 20.15], [4.34, 8.27, 21.36], [2.9, 3.49, 21.37], [5.79, 3.49, 21.37], [5.79, 0.87, 22.61], [2.89, 0.87, 22.61], [7.23, 5.66, 22.63], [2.89, 7.84, 23.82], [5.79, 7.84, 23.82], [4.34, 3.05, 23.87], [1.45, 0.46, 25.12], [2.88, 5.19, 25.12], [5.79, 5.19, 25.12], [11.57, 5.19, 2.56], [8.66, 5.19, 2.56], [7.22, 0.46, 2.56], [10.11, 3.05, 3.81], [11.56, 7.84, 3.86], [8.66, 7.84, 3.85], [13.0, 5.67, 5.06], [11.55, 0.88, 5.07], [8.65, 0.87, 5.07], [8.66, 3.49, 6.31], [11.55, 3.5, 6.31], [10.11, 8.28, 6.32], [10.09, 1.32, 7.52], [11.54, 6.1, 7.54], [8.66, 6.1, 7.54], [8.65, 8.72, 8.78], [11.55, 8.74, 8.78], [7.22, 3.93, 8.8], [11.52, 1.74, 9.95], [8.64, 1.75, 10.0], [10.11, 6.56, 10.03], [12.98, 9.16, 11.29], [11.58, 4.39, 11.25], [8.66, 4.4, 11.29], [7.16, 2.19, 12.48], [8.69, 7.02, 12.48], [11.59, 6.98, 12.46], [5.8, 0.03, 13.82], [10.13, 4.87, 13.83], [8.63, 0.03, 13.83], [11.58, 6.99, 15.17], [8.69, 7.01, 15.19], [7.26, 2.19, 15.24], [8.68, 4.4, 16.39], [11.59, 4.38, 16.37], [13.02, 9.12, 16.38], [10.13, 6.53, 17.64], [8.68, 1.74, 17.7], [11.58, 1.74, 17.68], [7.24, 3.92, 18.89], [8.68, 8.71, 18.9], [11.57, 8.71, 18.9], [11.57, 6.09, 20.14], [8.68, 6.09, 20.14], [10.13, 1.31, 20.15], [10.12, 8.27, 21.36], [8.68, 3.49, 21.37], [11.56, 3.49, 21.37], [11.57, 0.87, 22.61], [8.67, 0.87, 22.61], [13.01, 5.66, 22.63], [8.67, 7.84, 23.82], [11.56, 7.84, 23.82], [10.12, 3.05, 23.87], [7.23, 0.47, 25.12], [8.66, 5.19, 25.12], [11.57, 5.19, 25.12], [1.37, 2.22, 12.33]], "top_of_the_easiest_route_A": [[7.22, 4.83, 0.0], [4.34, 7.4, 1.47], [4.34, 7.4, 26.21], [13.0, 4.83, 0.0], [10.11, 7.4, 1.47], [10.11, 7.4, 26.21], [8.64, 9.56, 0.0], [4.34, 4.7, 0.0], [5.81, 9.56, 0.0], [2.9, 2.57, 1.35], [5.77, 2.57, 1.35], [7.22, 7.4, 1.39], [7.22, 7.4, 26.29], [5.77, 2.57, 26.32], [2.9, 2.57, 26.32], [14.42, 9.56, 0.0], [10.11, 4.7, 0.0], [11.59, 9.56, 0.0], [8.68, 2.57, 1.35], [11.55, 2.57, 1.35], [13.0, 7.4, 1.39], [13.0, 7.4, 26.29], [11.55, 2.57, 26.32], [8.68, 2.57, 26.32], [4.33, 0.41, 2.62], [1.45, 3.05, 3.84], [4.34, 5.66, 5.04], [7.22, 8.28, 6.32], [1.44, 1.31, 7.54], [4.34, 3.97, 8.83], [7.26, 6.5, 9.97], [4.25, 9.2, 11.26], [4.33, 2.17, 12.38], [1.45, 4.8, 13.82], [4.34, 2.19, 15.31], [4.34, 9.17, 16.43], [7.22, 6.54, 17.67], [4.33, 3.93, 18.87], [1.45, 1.31, 20.14], [7.22, 8.28, 21.37], [4.33, 5.66, 22.63], [1.44, 3.05, 23.84], [4.34, 0.41, 25.06], [10.11, 0.41, 2.62], [7.22, 3.05, 3.83], [10.12, 5.65, 5.04], [13.0, 8.28, 6.31], [7.23, 1.3, 7.54], [10.12, 3.93, 8.8], [13.06, 6.54, 10.07], [10.08, 9.17, 11.22], [10.11, 2.15, 12.36], [7.22, 4.75, 13.83], [10.12, 2.2, 15.31], [10.1, 9.18, 16.45], [13.01, 6.54, 17.65], [10.11, 3.93, 18.87], [7.22, 1.31, 20.14], [13.0, 8.28, 21.36], [10.11, 5.66, 22.63], [7.22, 3.05, 23.84], [10.12, 0.41, 25.06], [5.79, 5.19, 2.56], [2.88, 5.19, 2.56], [1.44, 0.46, 2.56], [4.33, 3.05, 3.82], [5.78, 7.84, 3.85], [2.89, 7.84, 3.85], [7.22, 5.66, 5.07], [5.78, 0.88, 5.07], [2.88, 0.88, 5.08], [2.9, 3.5, 6.32], [5.77, 3.49, 6.31], [4.33, 8.28, 6.31], [4.33, 1.31, 7.55], [5.78, 6.1, 7.54], [2.9, 6.11, 7.55], [2.89, 8.7, 8.78], [5.74, 8.67, 8.82], [1.46, 3.94, 8.8], [5.76, 1.74, 9.97], [2.87, 1.76, 9.99], [7.12, 9.02, 11.34], [5.92, 4.22, 11.24], [2.9, 4.38, 11.31], [1.43, 2.19, 12.46], [4.89, 6.52, 11.45], [0.03, 0.02, 13.84], [4.36, 4.89, 13.84], [2.84, 0.02, 13.84], [5.77, 7.02, 15.07], [2.92, 7.02, 15.15], [1.45, 2.19, 15.22], [2.89, 4.41, 16.37], [5.79, 4.41, 16.38], [7.22, 9.12, 16.38], [4.35, 6.55, 17.62], [2.89, 1.75, 17.68], [5.79, 1.75, 17.69], [1.44, 3.93, 18.88], [2.89, 8.71, 18.89], [5.78, 8.72, 18.9], [5.78, 6.1, 20.13], [2.89, 6.1, 20.13], [4.34, 1.32, 20.14], [4.34, 8.27, 21.36], [2.89, 3.5, 21.37], [5.78, 3.5, 21.37], [5.78, 0.88, 22.6], [2.89, 0.88, 22.6], [7.22, 5.67, 22.63], [2.89, 7.84, 23.82], [5.78, 7.84, 23.82], [4.33, 3.05, 23.86], [1.45, 0.47, 25.12], [2.88, 5.19, 25.12], [5.79, 5.19, 25.12], [11.57, 5.19, 2.56], [8.66, 5.19, 2.56], [7.22, 0.46, 2.56], [10.12, 3.05, 3.81], [11.56, 7.84, 3.86], [8.66, 7.84, 3.86], [13.01, 5.66, 5.07], [11.56, 0.87, 5.08], [8.67, 0.87, 5.07], [8.68, 3.48, 6.3], [11.56, 3.49, 6.31], [10.11, 8.27, 6.32], [10.1, 1.3, 7.54], [11.57, 6.1, 7.56], [8.68, 6.09, 7.52], [8.65, 8.71, 8.78], [11.56, 8.7, 8.78], [7.23, 3.92, 8.76], [11.55, 1.73, 9.99], [8.65, 1.73, 9.99], [10.14, 6.54, 10.03], [12.96, 9.14, 11.25], [11.58, 4.39, 11.29], [8.69, 4.41, 11.3], [7.23, 2.17, 12.49], [8.64, 7.0, 12.47], [11.48, 7.01, 12.49], [5.8, 0.04, 13.85], [10.11, 4.87, 13.84], [8.64, 0.06, 13.85], [11.52, 7.02, 15.19], [8.64, 7.01, 15.16], [7.23, 2.2, 15.24], [8.65, 4.41, 16.38], [11.57, 4.4, 16.38], [13.01, 9.12, 16.38], [10.11, 6.54, 17.64], [8.67, 1.74, 17.69], [11.56, 1.75, 17.69], [7.22, 3.92, 18.88], [8.66, 8.71, 18.9], [11.56, 8.71, 18.9], [11.56, 6.1, 20.13], [8.67, 6.1, 20.14], [10.11, 1.32, 20.15], [10.12, 8.27, 21.36], [8.67, 3.5, 21.37], [11.56, 3.5, 21.37], [11.56, 0.88, 22.61], [8.67, 0.88, 22.61], [13.0, 5.67, 22.62], [8.67, 7.84, 23.82], [11.56, 7.84, 23.82], [10.11, 3.05, 23.87], [7.22, 0.47, 25.12], [8.66, 5.19, 25.12], [11.57, 5.19, 25.12], [2.72, 7.12, 12.55]]}, "run_times": ["search for forms and paths on the learned potential PET-MAD (175 atoms): 2,693 s on 16 vCPUs (AMD EPYC).", "r²SCAN relaxations of forms, paths and saddles in the DFT code, 24 runs (175 atoms): 14 to 104 s each on one H100.", "force constants on the learned potential PET-MAD, from which DFT's optimiser starts, 21 runs (175 atoms): 48 to 324 s each on 8 vCPUs (AMD EPYC, Intel Xeon).", "search for forms and paths on the learned potential PET-MAD, 15 runs (107 to 175 atoms): 3 to 298 s each on 8 vCPUs (AMD EPYC, Intel Xeon).", "r²SCAN single point, with a search for lower electronic states, in the DFT code, 18 runs (175 atoms): 38 to 87 s each on one H100.", "PBEsol stresses of the perfect crystal, for its lattice, in the DFT code (4 atoms): 5 s on 16 vCPUs (AMD EPYC).", "PBEsol single point, with a search for lower electronic states, in the DFT code, 6 runs (175 atoms): 19 to 23 s each on one H100.", "RPBE stresses of the perfect crystal, for its lattice, in the DFT code (4 atoms): 5 s on 16 vCPUs (AMD EPYC).", "RPBE single point, with a search for lower electronic states, in the DFT code, 6 runs (175 atoms): 20 to 23 s each on one H100.", "r²SCAN single point, with a search for lower electronic states, in the DFT code (176 atoms): 770 s on 16 vCPUs (AMD EPYC).", "PBEsol single point, with a search for lower electronic states, in the DFT code (176 atoms): 341 s on 16 vCPUs (AMD EPYC).", "RPBE single point, with a search for lower electronic states, in the DFT code (176 atoms): 274 s on 16 vCPUs (AMD EPYC).", "r²SCAN relaxations of forms, paths and saddles in the DFT code, 8 runs (107 atoms): 130 to 520 s each on 8 vCPUs (AMD EPYC, Intel Xeon).", "r²SCAN single point, with a search for lower electronic states, in the DFT code, 7 runs (107 to 108 atoms): 148 to 365 s each on 8 vCPUs (AMD EPYC, Intel Xeon).", "PBEsol single point, with a search for lower electronic states, in the DFT code, 3 runs (107 to 108 atoms): 69 to 96 s each on 8 vCPUs (AMD EPYC, Intel Xeon).", "RPBE single point, with a search for lower electronic states, in the DFT code, 3 runs (107 to 108 atoms): 83 to 136 s each on 8 vCPUs (AMD EPYC, Intel Xeon)."]}